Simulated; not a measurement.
{"material": "P4₂/mnm MnO₂(110) on P-4m2 InGaSb₂(100) [zincblende (110)]", "family": "junctions of semiconductors and insulators", "design": {"substrate": "InGaSb2", "film": "MnO2", "fit": 1}, "method": "One abrupt interface between two stoichiometric slabs in vacuum, at 0 K, with the film strained to the substrate. Indices are on the axes of each space group's standard setting. Each crystal was relaxed beforehand in r²SCAN+rVV10 in VASP. The learned potential PET-MAD ranked its faces and endings, and with D3 chose the arrangement, and but for magnetic metals and some other magnets set the film's thinning and inner displacements and each slab's far face, which DFT holds as they are. r²SCAN+rVV10 in our DFT code (PAW, 480 eV, dipole correction) relaxed up to 6 Å on each side of the interface, and the same atoms of each slab alone, for up to three pairs of endings. The values are those of the pair with the highest work of separation less the cost of its two cuts, which is the potential's less what the bare slabs gain in DFT. Band edges are those of the unstrained bulk crystals in HSE06, plus any spin–orbit shift from r²SCAN in VASP, lined up by the atoms' potentials in each slab's middle, and followed to the interface along any field there.", "check_against_measurements": {"summary": "The valence offsets were compared with published measurements on 103 pairs, whatever face was measured, and the conduction offsets on 40, many of them derived from measured gaps. They were 0.91 and 0.93 eV off (root mean square). Half of the valence offsets were within 0.38 eV, but 19 missed by over 1 eV, and the worst by 3.9 eV. Sorted afterwards, those with a face that is said to be made neutral by a partly filled plane, or with a warning of a field, did no better than predicting no change, and those with a gap of over 6 eV were about 1.2 eV off. The work and the dipole are unchecked. About a fifth of the library was added after this comparison: most of its magnets, ordered alloys and semimetals, every crystal of over 24 atoms, and those with Pr, Nd or a noble gas.", "properties": {"valence offset": {"bar": "missed, with a mean error in a change of 0.92 eV, against a bar of 0.35 and 1.76 for predicting no change", "least_change_taken_as_resolved": "0.95 eV"}, "conduction offset": {"bar": "missed, with a mean error in a change of 0.70 eV, against a bar of 0.35 and 1.42 for predicting no change", "least_change_taken_as_resolved": "0.95 eV"}}}, "warnings": ["HSE06 can miss a magnet's gap by over 1 eV. It makes those of iron(III)'s and chromium(III)'s oxides too wide, and those of manganese(II)'s compounds too narrow.", "Under this face, InGaSb₂'s ordered cell has planes with unlike shares of In and Ga, where a random alloy's are alike. So its bare levels and the values belong to this ordering and ending, and needn't be the alloy's.", "InGaSb₂ is a small ordered cell, which stands for a crystal whose mixed atoms are usually disordered. Its gap and band edges may differ from a random one's by a few tenths of an eV.", "Nothing tests how far the two crystals would react in time, or whether this interface could be grown. Other faces, endings or oxygen contents can give very different values."], "caution": "Some of these results are doubtful; see the notes after them.", "substrate": {"formula": "InGaSb2", "space_group": "P-4m2", "lattice_lengths_A": [4.445, 4.445, 6.388], "face": "(100)", "cells_in_the_ending": 1, "outer_planes_before_relaxing": "GaSb, InSb at 2.2 Å", "on_the_relaxed_bare_face": "each element's outermost atom lies at a depth of 0.0 Å for Sb, 0.9 Å for Ga and 2.4 Å for In", "hse06_gap_eV": 0.11, "r2scan_rvv10_gap_without_spin_orbit_coupling_eV": 0.06, "spin_orbit_coupling_included": true, "bare_ionisation_energy_eV": 4.59, "bare_electron_affinity_eV": 4.47}, "film": {"formula": "MnO2", "space_group": "P4_2/mnm", "lattice_lengths_A": [4.381, 4.381, 2.862], "face": "(110)", "cells_in_the_ending": 1, "outer_planes_before_relaxing": "O, Mn₂O₂ at 1.2 Å, O at 2.4 Å", "on_the_relaxed_bare_face": "each element's outermost atom lies at a depth of 0.0 Å for O and 1.1 Å for Mn", "space_group_note": "The group is that without the spins. The cell was relaxed in a magnetic order of lower symmetry.", "note": "The lattice lengths are the unstrained crystal's, and the bare levels the strained film's.", "hse06_gap_eV": 1.77, "r2scan_rvv10_gap_without_spin_orbit_coupling_eV": 0.38, "spin_orbit_coupling_included": false, "bare_ionisation_energy_eV": 8.45, "bare_electron_affinity_eV": 6.67}, "fit": "3 cells of MnO₂(110) on 2 of InGaSb₂(100), with [1-10] along [001], in 56.8 Å² and 166 atoms; the film is strained by +3.5% and +3.1% in the plane and −1.1% along its normal", "values": {"valence_offset_eV": -1.64, "conduction_offset_eV": 0.02, "work_of_separation_J_per_m2": 1.54, "shortest_distance_across_A": 1.88, "interface_dipole_eV": 2.22, "alignment": "between types I and II, as the two conduction edges are nearly level"}, "standard_errors": {"work_of_separation_J_per_m2": 0.02, "valence_offset_eV": 0.25, "conduction_offset_eV": 0.25, "interface_dipole_eV": 0.3, "shortest_distance_across_A": 0.12}, "definitions": {"valence_offset_eV": "The film's valence edge less the substrate's.", "conduction_offset_eV": "The film's conduction edge less the substrate's.", "work_of_separation_J_per_m2": "The energy to part the interface into two relaxed slabs, with the film still strained.", "shortest_distance_across_A": "The shortest distance between an atom of the substrate and one of the film.", "interface_dipole_eV": "How far joining raises the film's levels against the substrate's, from where a common vacuum level puts them.", "standard_errors": "Rough allowances for tied endings, a field in a slab, charge in r²SCAN's bands or a semimetal's gap on the k-mesh. They aren't statistical, and leave out the method's own error."}, "search": ["the learned potential PET-MAD, with D3's dispersion, relaxed 32 placings of 2 pairs of endings, and has a work of separation of 0.90 J/m² for this one", "InGaSb₂ ends, before relaxing and in one cell of its face, in GaSb, InSb at 2.2 Å", "MnO₂ ends, before relaxing and in one cell of its face, in O, Mn₂O₂ at 1.2 Å, O at 2.4 Å", "InGaSb₂'s indices are on its ordered cell's axes, and its (100) is the (110) face of its parent zincblende", "the potential has no spin, and was given Ge in place of Mn"], "other_endings": ["in the same DFT with InGaSb₂ ending in InSb, GaSb at 2.2 Å, which ranks 0.05 J/m² behind: valence offset −1.34 eV, conduction offset +0.32 eV, dipole +2.67 eV and work of separation 1.50 J/m², with a bare ionisation energy of 4.44 eV for InGaSb₂ and O–In nearest across (its joined cell's furthest atom, of O, moved 0.27 Å; less sure, for next to no gap in the joined cell and states deep in a bare slab's gap)", "another pair of endings ties with the first, in this ranking or in the potential's alone, so its values could have come first"], "bonding": "shortest distance across 1.88 Å (O–Ga, the film's atom first); contacts within 1.17 times their covalent radii and 0.7 Å of both atoms' shortest: O–Ga 3.5 per nm² at 1.88–1.89 Å, Mn–Sb 3.5 per nm² at 2.72–3.05 Å", "magnetism": ["bulk MnO₂ is antiferromagnetic, with 2.7 µB on Mn, which came lowest from 7 collinear starts in VASP's r²SCAN before it was relaxed, by 5 meV for each magnetic atom; longer and non-collinear orders weren't tried, and the real crystal's may differ", "in our DFT code's spheres, which differ from VASP's, its magnetic atoms nearest the interface have 2.4 to 3.0 µB on Mn, against 2.4 to 2.5 µB on Mn at the bare face; inside the slab they have 2.4 to 2.5 µB on Mn", "MnO₂'s cells are counted as magnetic ones, and its slab's moments needn't cancel", "with spins started as in the bulk, the joined cell has −0.5 µB, and its parts −0.3"], "moments_of_the_structures_atoms_bohr_magnetons": [0.0, -0.0, 0.0, 0.0, 0.0, -0.0, 0.0, 0.0, 0.0, -0.0, 0.0, 0.0, 0.0, 0.0, -0.0, 0.02, 0.02, 0.02, 0.0, 0.18, 0.0, -0.0, 0.0, -0.0, 0.0, -0.0, 0.0, 0.0, 0.0, -0.0, 0.0, 0.0, 0.0, 0.0, -0.0, 0.01, 0.01, 0.02, 0.0, 0.12, 0.1, 2.41, -2.49, -0.02, -0.02, 0.02, 0.02, 2.4, -2.45, -0.0, -0.0, 0.04, 0.04, 2.48, -2.45, -0.04, -0.04, 0.03, 0.03, 2.47, -2.45, -0.03, -0.03, 0.03, 0.03, 2.47, -2.46, -0.03, -0.03, 0.02, 0.04, 2.4, -2.46, -0.04, -0.04, 0.01, 0.04, 2.46, -2.77, -0.02, -0.03, 0.08, 0.1, 2.41, -2.5, -0.02, -0.02, 0.02, 0.02, 2.4, -2.45, -0.0, -0.0, 0.04, 0.04, 2.48, -2.45, -0.04, -0.04, 0.03, 0.03, 2.47, -2.45, -0.03, -0.03, 0.03, 0.03, 2.47, -2.46, -0.03, -0.03, 0.03, 0.05, 2.41, -2.45, -0.04, -0.04, -0.01, 0.06, 2.44, -2.54, -0.01, -0.01, 0.0, 0.1, 2.41, -2.49, -0.02, -0.02, 0.02, 0.02, 2.4, -2.45, -0.0, -0.0, 0.04, 0.04, 2.48, -2.44, -0.04, -0.04, 0.03, 0.03, 2.47, -2.45, -0.03, -0.03, 0.03, 0.03, 2.47, -2.46, -0.03, -0.03, 0.03, 0.04, 2.38, -2.47, -0.03, -0.04, 0.02, 0.05, 2.47, -3.02, 0.01, 0.01, 0.01], "structure": {"cell_A": [[0.0, 6.388, 0.0], [-8.889, 0.0, 0.0], [0.0, 0.0, 56.0]], "symbols": "In Sb Ga Sb In Sb Ga Sb In Sb Ga Sb In Sb Ga Sb In Sb Ga Sb In Sb Ga Sb In Sb Ga Sb In Sb Ga Sb In Sb Ga Sb In Sb Ga Sb O Mn Mn O O O O Mn Mn O O O O Mn Mn O O O O Mn Mn O O O O Mn Mn O O O O Mn Mn O O O O Mn Mn O O O O Mn Mn O O O O Mn Mn O O O O Mn Mn O O O O Mn Mn O O O O Mn Mn O O O O Mn Mn O O O O Mn Mn O O O O Mn Mn O O O O Mn Mn O O O O Mn Mn O O O O Mn Mn O O O O Mn Mn O O O O Mn Mn O O O O Mn Mn O O O", "substrate_atoms": 40, "positions_from_the_learned_potential_A": [[-4.45, 5.94, 7.45], [-2.23, 4.46, 6.7], [-2.22, 3.25, 9.08], [-4.44, 1.75, 9.14], [-4.44, 0.0, 11.36], [-2.22, 4.68, 11.36], [-2.22, 3.19, 13.58], [-4.44, 1.71, 13.58], [-4.44, 0.0, 15.8], [-2.22, 4.68, 15.8], [-2.22, 3.19, 18.02], [-4.44, 1.71, 18.02], [-4.44, 0.0, 20.24], [-2.22, 4.68, 20.24], [-2.16, 3.2, 22.47], [-4.42, 1.76, 22.42], [-4.45, 6.37, 24.57], [-2.24, 4.67, 24.67], [-2.39, 3.08, 26.84], [-4.56, 1.44, 26.9], [-0.01, 5.94, 7.45], [-6.67, 4.46, 6.7], [-6.66, 3.25, 9.08], [-8.89, 1.75, 9.14], [0.0, 0.0, 11.36], [-6.67, 4.68, 11.36], [-6.67, 3.19, 13.58], [0.0, 1.71, 13.58], [0.0, 0.0, 15.8], [-6.67, 4.68, 15.8], [-6.67, 3.19, 18.02], [0.0, 1.71, 18.02], [0.0, 0.0, 20.24], [-6.67, 4.68, 20.24], [-6.72, 3.15, 22.45], [-0.01, 1.62, 22.54], [-0.04, 0.03, 24.94], [-6.7, 4.77, 24.55], [-6.3, 3.33, 26.72], [-8.74, 1.98, 26.96], [-8.56, 4.36, 49.3], [-7.08, 4.35, 48.25], [-8.56, 1.16, 47.96], [-7.08, 2.33, 48.24], [-7.08, 6.37, 48.23], [-8.56, 4.35, 46.9], [-8.56, 1.16, 46.16], [-7.08, 1.16, 44.94], [-8.56, 4.35, 45.04], [-7.08, 5.61, 44.99], [-7.08, 3.1, 44.99], [-8.56, 1.16, 43.79], [-8.56, 4.36, 43.11], [-7.08, 4.35, 41.92], [-8.56, 1.16, 41.92], [-7.08, 2.4, 41.92], [-7.08, 6.31, 41.92], [-8.56, 4.35, 40.73], [-8.56, 1.16, 40.05], [-7.08, 1.16, 38.86], [-8.56, 4.36, 38.86], [-7.08, 5.6, 38.86], [-7.08, 3.11, 38.86], [-8.56, 1.16, 37.67], [-8.56, 4.36, 36.98], [-7.08, 4.35, 35.79], [-8.56, 1.16, 35.79], [-7.08, 2.4, 35.79], [-7.08, 6.31, 35.79], [-8.56, 4.35, 34.6], [-8.56, 1.16, 33.92], [-7.08, 1.16, 32.7], [-8.56, 4.36, 32.73], [-7.07, 5.6, 32.71], [-7.07, 3.11, 32.69], [-8.57, 1.15, 31.48], [-8.57, 4.4, 30.86], [-7.12, 4.39, 29.6], [-8.56, 1.2, 29.55], [-7.03, 2.42, 29.65], [-7.06, 6.35, 29.53], [-8.6, 4.35, 28.47], [-2.64, 4.36, 49.3], [-1.16, 4.35, 48.25], [-2.64, 1.16, 47.96], [-1.16, 2.33, 48.24], [-1.15, 6.37, 48.23], [-2.63, 4.35, 46.9], [-2.64, 1.16, 46.16], [-1.15, 1.16, 44.94], [-2.64, 4.35, 45.04], [-1.15, 5.61, 44.99], [-1.15, 3.1, 44.99], [-2.63, 1.16, 43.79], [-2.63, 4.36, 43.11], [-1.15, 4.35, 41.92], [-2.63, 1.16, 41.92], [-1.15, 2.4, 41.92], [-1.15, 6.31, 41.92], [-2.63, 4.35, 40.73], [-2.63, 1.16, 40.05], [-1.15, 1.16, 38.86], [-2.63, 4.36, 38.86], [-1.15, 5.6, 38.86], [-1.15, 3.11, 38.86], [-2.63, 1.16, 37.67], [-2.63, 4.36, 36.98], [-1.15, 4.35, 35.79], [-2.63, 1.16, 35.79], [-1.15, 2.4, 35.79], [-1.15, 6.31, 35.79], [-2.63, 4.35, 34.6], [-2.63, 1.16, 33.92], [-1.13, 1.16, 32.76], [-2.64, 4.36, 32.72], [-1.16, 5.6, 32.73], [-1.16, 3.11, 32.71], [-2.64, 1.12, 31.61], [-2.64, 4.41, 30.81], [-1.16, 4.38, 29.61], [-2.63, 1.15, 29.85], [-1.26, 2.41, 29.67], [-1.23, 6.35, 29.52], [-2.64, 4.29, 28.36], [-5.6, 4.36, 49.3], [-4.12, 4.35, 48.25], [-5.6, 1.16, 47.96], [-4.12, 2.33, 48.24], [-4.12, 6.37, 48.23], [-5.6, 4.35, 46.9], [-5.6, 1.16, 46.16], [-4.12, 1.16, 44.94], [-5.6, 4.35, 45.04], [-4.12, 5.61, 44.99], [-4.12, 3.1, 44.99], [-5.6, 1.16, 43.79], [-5.6, 4.36, 43.11], [-4.12, 4.35, 41.92], [-5.6, 1.16, 41.92], [-4.12, 2.4, 41.92], [-4.12, 6.31, 41.92], [-5.6, 4.35, 40.73], [-5.6, 1.16, 40.05], [-4.12, 1.16, 38.86], [-5.6, 4.36, 38.86], [-4.12, 5.6, 38.86], [-4.12, 3.11, 38.86], [-5.6, 1.16, 37.67], [-5.6, 4.36, 36.98], [-4.12, 4.35, 35.79], [-5.6, 1.16, 35.79], [-4.12, 2.4, 35.79], [-4.12, 6.31, 35.79], [-5.6, 4.35, 34.6], [-5.6, 1.16, 33.92], [-4.13, 1.15, 32.78], [-5.59, 4.36, 32.71], [-4.12, 5.59, 32.72], [-4.12, 3.11, 32.69], [-5.58, 1.13, 31.52], [-5.59, 4.4, 30.78], [-4.12, 4.35, 29.59], [-5.59, 1.17, 29.64], [-4.07, 2.39, 29.68], [-4.06, 6.31, 29.59], [-5.7, 4.32, 28.34]], "relaxed_positions_A": [[-4.45, 5.94, 7.45], [-2.23, 4.46, 6.7], [-2.22, 3.25, 9.08], [-4.44, 1.75, 9.14], [-4.44, 0.0, 11.36], [-2.22, 4.68, 11.36], [-2.22, 3.19, 13.58], [-4.44, 1.71, 13.58], [-4.44, 0.0, 15.8], [-2.22, 4.68, 15.8], [-2.22, 3.19, 18.02], [-4.44, 1.71, 18.02], [-4.44, 0.0, 20.24], [-2.22, 4.68, 20.24], [-2.13, 3.18, 22.46], [-4.4, 1.75, 22.45], [-4.39, 6.29, 24.57], [-2.16, 4.64, 24.67], [-2.25, 3.14, 26.92], [-4.4, 1.55, 26.81], [-0.01, 5.94, 7.45], [-6.67, 4.46, 6.7], [-6.66, 3.25, 9.08], [-8.89, 1.75, 9.14], [0.0, 0.0, 11.36], [-6.67, 4.68, 11.36], [-6.67, 3.19, 13.58], [0.0, 1.71, 13.58], [0.0, 0.0, 15.8], [-6.67, 4.68, 15.8], [-6.67, 3.19, 18.02], [0.0, 1.71, 18.02], [0.0, 0.0, 20.24], [-6.67, 4.68, 20.24], [-6.68, 3.15, 22.45], [0.02, 1.62, 22.53], [0.03, 0.02, 24.92], [-6.65, 4.7, 24.61], [-6.34, 3.3, 26.86], [-8.71, 1.95, 26.96], [-8.59, 4.38, 49.25], [-7.11, 4.37, 48.2], [-8.59, 1.18, 47.91], [-7.11, 2.35, 48.18], [-7.11, 6.39, 48.18], [-8.59, 4.37, 46.84], [-8.59, 1.18, 46.11], [-7.11, 1.18, 44.89], [-8.59, 4.37, 44.98], [-7.11, 5.63, 44.94], [-7.11, 3.12, 44.94], [-8.59, 1.18, 43.74], [-8.59, 4.37, 43.06], [-7.11, 4.37, 41.87], [-8.59, 1.18, 41.87], [-7.11, 2.42, 41.87], [-7.11, 6.32, 41.87], [-8.59, 4.37, 40.68], [-8.59, 1.18, 40.0], [-7.11, 1.18, 38.8], [-8.59, 4.38, 38.8], [-7.11, 5.62, 38.8], [-7.11, 3.13, 38.8], [-8.59, 1.18, 37.61], [-8.59, 4.37, 36.93], [-7.11, 4.37, 35.74], [-8.59, 1.18, 35.74], [-7.11, 2.42, 35.74], [-7.11, 6.32, 35.74], [-8.59, 4.37, 34.55], [-8.59, 1.18, 33.87], [-7.11, 1.18, 32.67], [-8.59, 4.38, 32.67], [-7.11, 5.61, 32.66], [-7.11, 3.15, 32.64], [-8.59, 1.17, 31.52], [-8.6, 4.43, 30.79], [-7.15, 4.44, 29.57], [-8.58, 1.22, 29.58], [-7.1, 2.45, 29.5], [-7.11, 6.38, 29.43], [-8.61, 4.4, 28.42], [-2.67, 4.38, 49.25], [-1.19, 4.37, 48.2], [-2.67, 1.18, 47.91], [-1.19, 2.35, 48.18], [-1.18, 6.39, 48.18], [-2.67, 4.37, 46.84], [-2.67, 1.18, 46.11], [-1.18, 1.18, 44.89], [-2.67, 4.37, 44.98], [-1.18, 5.63, 44.94], [-1.18, 3.12, 44.94], [-2.66, 1.18, 43.74], [-2.66, 4.37, 43.06], [-1.18, 4.37, 41.87], [-2.66, 1.18, 41.87], [-1.18, 2.42, 41.87], [-1.18, 6.32, 41.87], [-2.66, 4.37, 40.68], [-2.66, 1.18, 40.0], [-1.18, 1.18, 38.8], [-2.66, 4.38, 38.8], [-1.18, 5.62, 38.8], [-1.18, 3.13, 38.8], [-2.66, 1.18, 37.61], [-2.66, 4.37, 36.93], [-1.18, 4.37, 35.74], [-2.66, 1.18, 35.74], [-1.18, 2.42, 35.74], [-1.18, 6.32, 35.74], [-2.66, 4.37, 34.55], [-2.66, 1.18, 33.87], [-1.16, 1.19, 32.71], [-2.68, 4.38, 32.67], [-1.19, 5.61, 32.67], [-1.19, 3.15, 32.65], [-2.66, 1.17, 31.53], [-2.7, 4.42, 30.75], [-1.15, 4.42, 29.58], [-2.65, 1.18, 29.75], [-1.22, 2.44, 29.56], [-1.21, 6.38, 29.46], [-2.61, 4.35, 28.3], [-5.63, 4.38, 49.25], [-4.15, 4.37, 48.2], [-5.63, 1.18, 47.91], [-4.15, 2.35, 48.18], [-4.15, 6.39, 48.18], [-5.63, 4.37, 46.84], [-5.63, 1.18, 46.11], [-4.15, 1.18, 44.89], [-5.63, 4.37, 44.98], [-4.15, 5.63, 44.94], [-4.15, 3.12, 44.94], [-5.63, 1.18, 43.74], [-5.63, 4.37, 43.06], [-4.15, 4.37, 41.87], [-5.63, 1.18, 41.87], [-4.15, 2.42, 41.87], [-4.15, 6.32, 41.87], [-5.63, 4.37, 40.68], [-5.63, 1.18, 40.0], [-4.15, 1.18, 38.8], [-5.63, 4.38, 38.8], [-4.15, 5.62, 38.8], [-4.15, 3.13, 38.8], [-5.63, 1.18, 37.61], [-5.63, 4.37, 36.93], [-4.15, 4.37, 35.74], [-5.63, 1.18, 35.74], [-4.15, 2.42, 35.74], [-4.15, 6.32, 35.74], [-5.63, 4.37, 34.55], [-5.63, 1.18, 33.87], [-4.18, 1.18, 32.71], [-5.63, 4.38, 32.66], [-4.15, 5.62, 32.68], [-4.15, 3.15, 32.66], [-5.63, 1.17, 31.53], [-5.6, 4.43, 30.74], [-4.14, 4.38, 29.56], [-5.61, 1.19, 29.59], [-4.11, 2.44, 29.54], [-4.1, 6.35, 29.47], [-5.73, 4.38, 28.29]], "largest_force_eV_per_A": 0.049}, "notes_on_the_results": {"warnings": ["r²SCAN inverts InGaSb₂'s bands, at least with spin–orbit coupling, so its shifts are those of its p and s levels at Γ, which were told apart once beforehand. Its edges are less sure for that.", "The slab of MnO₂ carries a field, by which its levels are put 0.14 eV lower at the interface than in its middle. The values are less sure for that.", "Alone, the slab of MnO₂ has states deep in its gap, as a face that isn't fully reconstructed does. Its bare levels, the dipole and the work may therefore be far from a real surface's, and so may the line-up where the crystals hardly bond.", "In r²SCAN's narrower gaps the two crystals' bands overlap, so charge that passes between them may make the offsets too small."]}, "run_times": ["structure search with the learned potential PET-MAD and D3 (166 atoms): 319 s on 16 vCPUs (Intel Xeon).", "r²SCAN+rVV10 potentials and edges of a bulk crystal in our DFT code, 2 runs (4 to 6 atoms): 4 to 7 s each on 16 vCPUs (AMD EPYC).", "HSE06 band edges of a bulk crystal in our DFT code, 2 runs (4 to 6 atoms): 6 to 12 s each on 16 vCPUs (AMD EPYC).", "r²SCAN+rVV10 relaxation of a slab in our DFT code, 8 runs (40 to 166 atoms): 59 to 4,088 s each on 16 vCPUs (Intel Xeon).", "r²SCAN+rVV10 single point of a slab in our DFT code, 2 runs (166 atoms): 695 to 790 s each on 60 vCPUs (Intel Xeon).", "r²SCAN+rVV10 single point of a slab in our DFT code, 3 runs (40 to 126 atoms): 52 to 297 s each on 16 vCPUs (Intel Xeon)."]}